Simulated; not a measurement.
{"formula": "YScCmSbO7", "space_group": "Imma", "property": "magnetic ordering temperature, exchange couplings and magnons", "method": {"name": "r²SCAN fit to collinear orders' energies, with a classical Monte Carlo", "program": "The DFT code and UppASD 6.0.2", "known_error": "Our tests had too few crystals with such spins to give its error."}, "notes": ["These values belong to the calculated collinear order, which may well not be the real one, and another order would have others.", "The couplings are from the energies of collinear orders, with the relaxed crystal held. 14 runs were made, in cells of up to 44 atoms. The k-meshes have 18 to 27 points.", "The Curie–Weiss temperature is much rougher than an ordering temperature, and can have the wrong sign where couplings compete.", "With the same couplings, quantum spins S would have mean-field and Curie–Weiss temperatures (S + 1)/S times as large as these classical ones.", "The remaining notes are on the crystal's structure and ground state.", "Nearly all the compounds of Cm from which the hull is built are copies of like elements' compounds, so a missing competing phase is likelier than usual.", "The gap in r²SCAN is typically 20 to 30% too narrow, by our tests.", "With spin–orbit coupling a gap in r²SCAN is usually too narrow, so it needn't be nearer the real one than the gap without.", "r²SCAN can choose the wrong magnetic order, or give one to a crystal that really has none."], "caution": "Some of these results are doubtful; see the notes after them.", "structure": {"cell": {"a": 7.355, "b": 7.441, "c": 10.399}, "sites": [["Y", "4c", 0.25, 0.25, 0.25], ["Sc", "4d", 0.25, 0.25, 0.75], ["Cm", "4a", 0, 0, 0], ["Sb", "4b", 0, 0, 0.5], ["O", "4e", 0, 0.25, 0.1359], ["O", "4e", 0, 0.25, 0.4305], ["O", "4e", 0, 0.25, 0.8453], ["O", "16j", 0.1974, 0.0293, 0.6263]], "relaxed_in": "r²SCAN", "starting_structure": "a guess, made by putting other elements into another crystal's structure, with its cell estimated from like compounds, by learned potentials and a fit to DFT's volumes"}, "values": {"neel_temperature_K": null}, "ground_state": {"method": "r²SCAN", "program": "dft", "energy_above_hull_meV_per_atom": 0, "magnetic_order": "antiferromagnetic"}, "notes_on_the_results": {"notes": ["Because of the f moments of Cm, none of the figures below is given as a value.", "They are fitted to E = −Σ J e·e over pairs of unit vectors, so a positive J favours parallel spins. There are 6 couplings, out to 7.4 Å, which take in those of longer bonds. The fit misses the energies by 0.01 meV per spin, where those energies span 9.3 meV per spin. The spins are Cm 7.0 μB, by the orders' net moments. Spin–orbit coupling is left out, and the functional describes the f moments of Cm badly, so what follows may be far from the truth.", "The chief couplings in meV, each with the first atom's number of such neighbours and how their spins lie: Cm–Cm −4.57 (2 at 3.72 Å, opposed), −0.01 (4 at 6.37 Å, opposed), −0.04 (2 at 7.35 Å, parallel), −0.03 (4 at 7.38 Å, parallel), −0.02 (4 at 7.38 Å, parallel), −0.03 (2 at 7.44 Å, parallel).", "All of one atom's couplings add up to: Cm +8.85 meV. In such a sum each counts as positive where it favours this order. In the model, parallel spins lie 9.2 meV per spin above this order, with the structure held.", "Cooled in UppASD, the model ends in a spiral or canted state, 0.17 meV per spin below this order. That gain is 3.8% of the cooled state's energy. In that state the Cm–Cm pairs at 7.35 Å that are parallel in this order have a mean cosine of −0.60, and the Cm–Cm pairs at 7.38 Å that are parallel in this order have a mean cosine of −0.44.", "In a classical Monte Carlo (UppASD) the cooled state orders at 4.8 K, against 36 K in mean field. That state isn't the collinear order that was calculated. Its couplings of over a twentieth of the strongest join the spins only into chains. The Monte Carlo's figure then rests on what little holds the order together, and on the shape of the sample that was simulated, so it isn't given as a value. Whether and where the real crystal orders would also depend on quantum fluctuations and on the anisotropy, which is left out. The Curie–Weiss temperature is −37 K for these classical spins."]}, "run_times": {"this_property": ["r²SCAN single point, 2 runs (22 atoms, 3×3×3 k-mesh, spin-polarised): 35 to 51 s each on 4 vCPUs (Intel Xeon).", "r²SCAN single point, 12 runs (44 atoms, spin-polarised): from 18 s to 55 s (both of those: 18 k-points) on 16 vCPUs, summing to 7.2 min.", "UppASD, classical Heisenberg Monte Carlo temperature scan with the model's ground state (2 spins and 18 couplings per cell, supercells of some thousands of spins): 42 s on 16 vCPUs (AMD EPYC).", "Together these used 2.2 vCPU-hours."]}}